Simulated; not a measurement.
{"property": "binding of a point defect to a dislocation", "host": "W", "host_structure": "bcc", "dislocation": "1/2⟨111⟩ screw dislocation", "burgers_vector": "1/2⟨111⟩, 2.73 Å long", "line": "⟨111⟩", "defect": "Bi in place of W", "series": ["Substitutes for W, and its vacancy, at the 1/2⟨111⟩ screw dislocation in W, by defect", "Bi in place of W at the dislocations of W, by dislocation", "Substitutional Bi at the 1/2⟨111⟩ screw dislocation in bcc elements, by host"], "definition": "The defect's energy in the perfect crystal less that at its best place found at the core, each over the same cell without it, so that a positive value means attraction. The defect is defined by the atoms added and removed, and may take any shape.", "cell": "A periodic cell of 693 atoms, 8.2 Å long along the line, has two straight dislocations of opposite sign. Each lies 24 Å from the nearest other, and the cell was strained to cancel its mean normal stresses across the line, which leaves shear stresses of up to 0.2 GPa. One dislocation takes the defect.", "method": "Plane-wave PAW DFT in our DFT code, at 0 K, with no vibrations or spin–orbit coupling. Every run has a cutoff of 330 eV (the middle of its fade, and below the program's default for many elements), with our DFT code's larger frozen core for W, and Gaussian smearing of 0.25 eV. PBEsol relaxed the structures, at its own lattice. The values in r²SCAN and RPBE are single points on those, scaled to each one's own volume. Each supercell's energy follows our DFT code's search for lower electronic states, magnetic ones included. The reference is a perfect supercell of 216 atoms with the same length along the line. Forces are under 0.02 eV/Å, with the atoms over 11 Å across the line from the defect held, on a 1×1×2 k-mesh that is shifted by a quarter step. Half-shifted meshes of 2×2×8 and 3×3×8 in the two cells, run from the same moments with no new search, change PBEsol's binding by -0.04 eV, which is added to each method's value. They also decide between places within 0.08 eV.", "search": "At the core the learned potential PET-MAD made 22 relaxations, from unlike sites and from random leaps. DFT relaxed 4 structures: the lowest of those and some sites picked for their strain or bonding. The perfect crystal was searched likewise, with 1 in DFT.", "known_errors": "This kind of calculation narrowly missed its check against measurements. r²SCAN gave 9 of 13 bindings within a factor of 1.5 (median error 18%), while H in Al, N in Fe, O in Ta and Ag in Al were 36 to 70% too weak. Differences between like cases had 13 of 16 signs right, but a median error of 53%, where 50% was allowed. That covers only the hosts Al, Fe, Ni, Cu, Ag, Ta and W. In a test with embedded-atom potentials, this cell bound a vacancy 0% more strongly in W and 6% more strongly in Fe than a cell over twice as wide. In 5 DFT repeats, a line at least half as long again changed the binding by 0.015 eV (3%) on average. In 11 random cases, a search twice as wide and from another seed changed none by over 0.03 eV (3%). On nine bindings in Al, Cu, Mo and W, eight of them in smaller cells, r²SCAN in VASP differed by 0.012 eV (2%) on average, and by at most 0.035 eV (9%). On 27 in Al, Nb and Ta it differed by 0.029 eV (4%) on average, and most for Fe, whose moments differed too: by 0.12 eV (14%) in Ta, and by 0.23 eV in Nb, where our DFT code found no binding. In 58 tests of r²SCAN, PBEsol and RPBE on small cells, these settings gave forces within 0.5% of those at 600 eV with the default cores.", "binding_energy_eV": {"PBEsol": 1.12, "r²SCAN": 1.23, "RPBE": 1.13}, "agreement": "All find attraction. They span 0.11 eV, or 9% of their mean size.", "by_place": {"about": "PBEsol's binding at each unlike place that it relaxed, on the relaxations' mesh, plus the finer meshes' change of the best place's binding. So the other rows can be 0.1 eV off.", "columns": ["x from the core's middle (Å)", "y", "the clean site's volume (% over the crystal's)", "nearest atoms", "binding (eV)"], "rows": [[0.0, 1.5, 3.4, "12 W at 2.75–3.30 Å", 1.12], [2.6, 1.4, 1.4, "12 W at 2.76–3.27 Å", 0.74], [-14.2, -9.7, 0.1, "14 W at 2.80–3.20 Å", 0.03], [-12.9, -12.0, 0.1, "14 W at 2.80–3.19 Å", 0.02, "between the dislocations"]]}, "structures_in_PBEsol": {"about": "Of the main states. Atoms are given in Å from the guest, with z along the line, and at the core y normal to {110}. The crystal's nearest neighbours are 2.73 Å apart. A Löwdin charge depends on its basis, and suits only a comparison of the two places.", "clean_core": {"atoms_unlike_the_crystal's_by_common_neighbour_analysis_in_2.73_ang_of_line": {"other": 3}}, "at_the_core": {"ang_from_the_core's_middle": 1.5, "clean_site's_Voronoi_volume_percent_over_the_crystal's": 3.4, "nearest_atoms": "12 W at 2.75–3.30 Å", "ang_off_its_site": 0.01, "host_atoms_that_moved_over_0.3_bonds": 0, "Lowdin_charge_e": 0.03, "moment_added_to_the_cell_muB": 0.0, "atoms": ["Bi 0.00 0.00 0.00", "W -2.72 -0.01 -0.37", "W 2.73 -0.02 0.35", "W 1.34 -2.32 0.87", "W -1.34 -2.32 -0.88", "W 0.07 0.01 -2.84", "W -0.07 0.01 2.84", "W -1.36 2.25 1.12", "W 1.36 2.25 -1.13", "W 1.30 2.23 1.65", "W -1.30 2.24 -1.66", "W -1.34 -2.33 1.89", "W 1.34 -2.33 -1.91", "W -2.69 -0.03 2.37", "W 2.69 -0.03 -2.38", "W 2.63 -0.02 3.10", "W -2.63 -0.02 -3.11"]}, "in_the_perfect_crystal": {"nearest_atoms": "14 W at 2.80–3.18 Å", "ang_off_its_site": 0.0, "host_atoms_that_moved_over_0.3_bonds": 0, "Lowdin_charge_e": 0.06, "moment_added_to_the_cell_muB": 0.0, "atoms": ["Bi 0.00 0.00 0.00", "W 0.00 0.00 -2.80", "W 0.00 0.00 2.80", "W -2.65 0.00 -0.94", "W 2.65 0.00 0.94", "W -1.33 -2.30 0.94", "W 1.33 2.30 -0.94", "W 1.33 -2.30 -0.94", "W -1.33 2.30 0.94", "W 2.60 0.00 -1.83", "W -1.30 2.25 -1.83", "W -1.30 -2.25 -1.83", "W 1.30 2.25 1.83", "W 1.30 -2.25 1.83", "W -2.60 0.00 1.83"]}}, "run_times": ["PBEsol relaxation of the host alone in the dipole's cell, with a search for lower electronic states, in our DFT code (693 atoms): 180 s on one H200.", "a search of a defect's sites and shapes, with the learned potential PET-MAD, 2 runs (216 to 693 atoms): 45 to 61 s each on 16 vCPUs (Intel Xeon).", "PBEsol relaxation of the defect in the dipole's cell, with a search for lower electronic states, in our DFT code, 4 runs (693 atoms): 163 to 183 s each on one H100.", "PBEsol single point of the host alone in the dipole's cell, on a finer mesh, in our DFT code (693 atoms): 131 s on one H100.", "PBEsol single point of the defect in the dipole's cell, on a finer mesh, in our DFT code (693 atoms): 240 s on one H100.", "r²SCAN single point of the defect in the dipole's cell, with a search for lower electronic states, in our DFT code (693 atoms): 256 s on one H100.", "r²SCAN single point of the host alone in the dipole's cell, with a search for lower electronic states, in our DFT code (693 atoms): 254 s on one H200.", "RPBE single point of the defect in the dipole's cell, with a search for lower electronic states, in our DFT code (693 atoms): 143 s on one H100.", "RPBE single point of the host alone in the dipole's cell, with a search for lower electronic states, in our DFT code (693 atoms): 140 s on one H200.", "PBEsol relaxation of the host alone in the perfect supercell, with a search for lower electronic states, in our DFT code (216 atoms): 1,036 s on 8 vCPUs (AMD EPYC).", "PBEsol relaxation of the defect in the perfect supercell, with a search for lower electronic states, in our DFT code (216 atoms): 1,277 s on 8 vCPUs (AMD EPYC).", "PBEsol single point of the host alone in the perfect supercell, on a finer mesh, in our DFT code (216 atoms): 25 s on one H200.", "PBEsol single point of the defect in the perfect supercell, on a finer mesh, in our DFT code (216 atoms): 32 s on one H100.", "r²SCAN single point of the defect in the perfect supercell, with a search for lower electronic states, in our DFT code (216 atoms): 31 s on one H100.", "r²SCAN single point of the host alone in the perfect supercell, with a search for lower electronic states, in our DFT code (216 atoms): 1,299 s on 8 vCPUs (AMD EPYC).", "RPBE single point of the defect in the perfect supercell, with a search for lower electronic states, in our DFT code (216 atoms): 19 s on one H100.", "RPBE single point of the host alone in the perfect supercell, with a search for lower electronic states, in our DFT code (216 atoms): 767 s on 8 vCPUs (AMD EPYC)."]}